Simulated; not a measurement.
{"material": "amorphous La₅₆Si₄₄ oxynitride with 11% N", "family": "silicate, aluminate and oxynitride glasses", "design": {"Al": 0, "Mg": 0, "Sr": 0, "La": 56, "Y": 0, "Sc": 0, "Ta": 0, "Ti": 0, "nitrogen": 11}, "nominal_atomic_percent": {"La": 21.29, "Si": 16.73, "O": 55.16, "N": 6.82}, "method": "One small cell of this glass, which a learned potential quenched from the melt. r²SCAN in the DFT code relaxed the atoms without spin, in a cell whose volume the potential had set, and HSE06 was run on the result. A gap lies between a cell's highest filled and lowest empty levels at Γ, so tail and defect states count. The formation energy is from the elements' crystals and O₂ and N₂ molecules, with no correction. The quench is many orders of magnitude faster than any real melt's, and the glass has no hydrogen or pores, so a deposited film may be denser or lighter. This composition may crystallise, unmix or lose nitrogen when it is really melted.", "check_against_measurements": "None of these values has been checked against measurements.", "atoms_in_the_cell": {"La": 17, "N": 5, "O": 44, "Si": 13}, "shows_crystalline_order": false, "formation_energy_ev_per_atom": -3.223, "r2scan_gap_ev": 3.727, "hse06_gap_ev": 4.734, "relaxation": {"converged": true, "steps": 8, "energy_change_ev": -0.116, "largest_force_left_ev_per_angstrom": 0.013}, "structure_from_the_learned_potential": {"cubic_cell_side_angstrom": 10.564, "positions_angstrom": {"La": [[1.363, 5.069, 0.408], [1.778, 8.837, 9.196], [3.74, 1.472, 1.132], [5.018, 10.502, 8.411], [5.858, 9.69, 3.807], [8.169, 7.667, 9.483], [7.287, 5.559, 1.981], [10.319, 1.205, 2.09], [4.561, 6.863, 7.792], [10.395, 2.288, 6.062], [9.227, 0.633, 9.182], [1.259, 5.943, 6.221], [6.554, 3.275, 8.563], [8.169, 5.451, 5.538], [10.098, 9.112, 4.989], [2.774, 7.41, 2.825], [4.58, 3.312, 4.816]], "N": [[4.441, 7.771, 5.246], [3.776, 6.219, 0.585], [4.433, 4.608, 8.882], [0.641, 0.798, 7.84], [3.561, 10.214, 4.579]], "O": [[10.066, 5.546, 9.631], [6.449, 8.541, 7.6], [5.865, 0.456, 1.843], [10.076, 9.227, 10.416], [1.169, 7.635, 0.919], [3.346, 3.646, 0.641], [7.088, 9.855, 10.173], [8.267, 1.261, 0.83], [5.835, 1.527, 10.099], [9.002, 7.212, 1.136], [6.285, 7.101, 0.116], [0.555, 4.037, 4.709], [4.208, 8.536, 9.765], [7.239, 0.507, 7.533], [10.17, 4.511, 7.16], [2.145, 3.029, 8.63], [1.804, 8.194, 5.161], [8.885, 1.709, 4.075], [6.9, 3.728, 3.828], [3.074, 4.326, 6.51], [6.656, 6.838, 3.91], [6.19, 1.415, 4.677], [3.334, 9.225, 7.197], [4.294, 5.522, 3.726], [8.894, 3.115, 8.991], [7.942, 3.015, 6.085], [2.88, 0.576, 9.511], [5.972, 4.275, 0.457], [4.529, 2.361, 7.421], [9.192, 5.201, 3.33], [7.72, 9.461, 5.357], [0.217, 3.519, 2.015], [0.958, 0.763, 4.483], [3.166, 2.078, 3.489], [9.027, 9.164, 7.632], [1.255, 5.699, 2.806], [5.718, 5.515, 5.99], [2.173, 6.886, 8.145], [2.121, 0.131, 2.239], [0.689, 1.664, 10.42], [10.153, 9.152, 2.596], [9.838, 6.995, 5.623], [4.694, 8.396, 1.894], [7.898, 5.412, 8.181]], "Si": [[4.772, 7.611, 0.459], [5.257, 6.432, 4.682], [2.444, 0.618, 3.791], [7.494, 2.384, 4.601], [7.582, 9.563, 6.969], [9.325, 4.627, 8.542], [0.129, 4.591, 3.242], [3.243, 8.914, 5.592], [10.235, 8.275, 1.218], [1.575, 1.517, 9.048], [3.512, 3.579, 7.893], [4.453, 4.733, 0.058], [6.811, 0.604, 0.538]]}}, "structure_relaxed_by_dft": {"cubic_cell_side_angstrom": 10.564, "positions_angstrom": {"La": [[1.362, 5.105, 0.436], [1.76, 8.861, 9.15], [3.736, 1.474, 1.113], [5.052, 10.513, 8.405], [5.857, 9.699, 3.824], [8.178, 7.658, 9.482], [7.27, 5.551, 2.01], [10.334, 1.231, 2.102], [4.538, 6.872, 7.805], [10.363, 2.284, 6.072], [9.207, 0.634, 9.193], [1.298, 5.933, 6.12], [6.548, 3.323, 8.586], [8.16, 5.46, 5.554], [10.092, 9.102, 4.974], [2.771, 7.496, 2.805], [4.563, 3.308, 4.821]], "N": [[4.417, 7.75, 5.268], [3.775, 6.234, 0.599], [4.42, 4.605, 8.898], [0.639, 0.759, 7.889], [3.566, 10.187, 4.557]], "O": [[10.069, 5.527, 9.632], [6.45, 8.54, 7.599], [5.859, 0.436, 1.85], [10.06, 9.207, 10.395], [1.156, 7.64, 0.899], [3.329, 3.667, 0.649], [7.075, 9.837, 10.173], [8.281, 1.196, 0.873], [5.875, 1.526, 10.107], [8.994, 7.215, 1.149], [6.261, 7.062, 0.031], [0.539, 3.982, 4.691], [4.202, 8.562, 9.773], [7.259, 0.492, 7.517], [10.192, 4.53, 7.138], [2.151, 3.008, 8.635], [1.786, 8.232, 5.19], [8.865, 1.69, 4.06], [6.873, 3.727, 3.804], [3.067, 4.315, 6.527], [6.635, 6.822, 3.929], [6.188, 1.422, 4.691], [3.35, 9.244, 7.203], [4.282, 5.512, 3.752], [8.915, 3.104, 8.932], [7.943, 3.037, 6.053], [2.917, 0.593, 9.506], [5.962, 4.298, 0.468], [4.557, 2.379, 7.417], [9.174, 5.182, 3.347], [7.718, 9.445, 5.361], [0.238, 3.59, 1.996], [0.96, 0.757, 4.459], [3.165, 2.062, 3.467], [9.027, 9.138, 7.64], [1.214, 5.783, 2.934], [5.712, 5.502, 6.01], [2.164, 6.903, 8.097], [2.146, 0.088, 2.232], [0.74, 1.646, 10.464], [10.17, 9.174, 2.573], [9.862, 7.011, 5.621], [4.746, 8.383, 1.885], [7.913, 5.4, 8.166]], "Si": [[4.782, 7.614, 0.441], [5.242, 6.414, 4.707], [2.448, 0.606, 3.775], [7.486, 2.396, 4.582], [7.594, 9.545, 6.971], [9.345, 4.623, 8.521], [0.122, 4.612, 3.258], [3.24, 8.919, 5.607], [10.222, 8.286, 1.208], [1.584, 1.5, 9.065], [3.513, 3.569, 7.902], [4.438, 4.743, 0.068], [6.814, 0.574, 0.554]]}}, "run_times": ["a learned potential's quench at 7 K/ps in LAMMPS, 4 melts to a run, 4 runs (400 to 402 atoms): 2,734 to 4,361 s each on 4 vCPUs (AMD EPYC).", "a learned potential's quench of 6 small cells in LAMMPS (79 atoms): 230 s on 4 vCPUs (AMD EPYC).", "r²SCAN relaxation, 6 runs (79 to 84 atoms): 66 to 125 s each on 16 vCPUs (Intel Xeon).", "r²SCAN single point, 6 runs (79 to 84 atoms): 8 to 15 s each on 16 vCPUs (Intel Xeon).", "HSE06 single point, 6 runs (79 to 84 atoms): 17 to 55 s each on 16 vCPUs (AMD EPYC, Intel Xeon)."]}